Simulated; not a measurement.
{"formula": "Cs4PbMg3F12", "space_group": "R-3m", "property": "effective masses", "method": {"name": "r²SCAN without spin–orbit coupling or phonons, as the bare bands' conductivity masses, averaged over each edge's carriers at 300 K", "program": "The DFT code and BoltzTraP2 26.3.1"}, "notes": ["A carrier's mass is the harmonic mean over directions.", "The distance to the next band is the least at one k-point, among the states within 0.1 eV of the edge.", "Spin–orbit coupling on its heavy atoms can change the masses markedly.", "Values are capped at 50 mₑ. A heavier mass is only rough, and the interpolation's noise can make it far too light.", "Coordinates of k are in the reciprocal axes of the conventional cell.", "The remaining notes are on the crystal's structure and ground state.", "Without spin–orbit coupling, the gap in r²SCAN of a halide of Tl or Pb is typically about 10% too narrow.", "With spin–orbit coupling a gap in r²SCAN is usually too narrow, so it needn't be nearer the real one than the gap without."], "caution": "Some of these results are doubtful; see the notes after them.", "structure": {"cell": {"a": 6.347, "c": 30.641}, "sites": [["Cs", "6c", 0, 0, 0.1321], ["Cs", "6c", 0, 0, 0.282], ["Pb", "3a", 0, 0, 0], ["Mg", "3b", 0, 0, 0.5], ["Mg", "6c", 0, 0, 0.412], ["F", "18h", 0.1369, 0.8631, 0.4578], ["F", "18h", 0.1514, 0.8486, 0.6213]], "relaxed_in": "r²SCAN", "starting_structure": "a guess, made by putting other elements into another crystal's structure, and relaxing or resizing it with learned potentials"}, "values": {"electron_mass_mₑ": 1.1, "electron_masses_by_direction_mₑ": {"in the ab plane": 0.82, "along c": 3.4}, "electron_density_of_states_mass_mₑ": 1.2, "effective_density_of_conduction_states_at_300_K_per_cm3": 3.2e+19, "conduction_bottom_at": "zone-boundary point k = (0, 0, 1.5)", "distance_to_the_next_conduction_band_eV": 0.35, "hole_mass_mₑ": 5.7, "hole_masses_by_direction_mₑ": {"in the ab plane": 3.8, "along c": "over 50"}, "hole_density_of_states_mass_mₑ": 10, "effective_density_of_valence_states_at_300_K_per_cm3": 8e+20, "valence_top_at": "near k = (0.33, 0.33, 0)", "distance_to_the_next_valence_band_eV": 1.16}, "ground_state": {"method": "r²SCAN", "program": "dft", "energy_above_hull_meV_per_atom": 0, "magnetic_order": "none"}, "notes_on_the_results": {"notes": ["Holes, whose edge lies at a point near k = (0.33, 0.33, 0): 3.78 mₑ in the ab plane and 1100 along c, with a harmonic mean of 5.67. Their density-of-states mass, with all bands and valleys, is 10.0 mₑ. At the edge's own wavevector, the next band lies 1.29 eV lower. Among the states within 0.1 eV of the edge, that vertical distance falls to about 1.16 eV."], "on_the_method": {"known_error": "We have no test on bands as narrow as its holes', whose masses depend strongly on the functional, and whose real carriers often hop as small polarons."}}, "run_times": {"this_property": ["r²SCAN single point with band energies, 5 runs (20 atoms, 32 k-points): from 4 s (bands at 28 k-points) to 26 s (bands at 320 k-points) on 16 vCPUs, summing to 66 s.", "r²SCAN single point with band energies (20 atoms, 32 k-points, bands at 1 k-point): 8 s on 4 vCPUs (Intel Xeon).", "BoltzTraP2, band interpolation and Boltzmann transport (20 atoms, 4 bands, 204 irreducible k-points): 2 s on 4 vCPUs (AMD EPYC).", "Together these used 18 vCPU-minutes."]}}